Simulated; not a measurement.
{"formula": "Ba3LaInO6", "space_group": "R-3c", "property": "orbital make-up of the electronic states", "method": {"name": "r²SCAN, with Löwdin's projections of the states", "program": "our DFT code", "known_error": "In our tests on 61 crystals, our DFT code and VASP agreed within 0.05 eV on a centre and 1 point on a share nine times in ten, but another choice of orbitals often changes a share by 10 to 60% of itself, and typically moves a centre by 0.1 eV, or by 0.3 for an early metal's d and 0.7 for a metal's p."}, "notes": ["Our DFT code projects the states on free atoms' orbitals, made orthogonal by Löwdin's method, and our own script averages over energy, so counts and shares are approximate.", "A shell's centre is the mean energy of the middle 80% of its filled states, over all its element's atoms, and its marks are the means around their 10% and 90% points. Its count includes its share of the bonds, so a formally empty shell has one too.", "What a shell has below the lowest energy that is counted, as in the 2s bands of N, O and F, is left out, so its count can be short.", "Energies are from the valence-band top, and states are counted down to −12 eV, or −17 for Ba 5p and In 5s. A shell may have gaps between its marks, so its centre is a mean and needn't be a level. Weight in a distant band can pull a mark far out, and the centre too.", "The shares of the highest filled and the lowest empty state are means over any states that are degenerate with them. Those within 0.3 eV can differ, since a flatter band nearby can outweigh that state.", "The rest of the states lies in shells that aren't named, such as most elements' outer s, or in no orbital, as between the atoms. At the lowest empty state it is so large that the named shells are a poor description. Most metals' empty p shells aren't projected on, so their neighbours' counts and shares take in part of that weight.", "The empty d shell of Ba is projected on for the shares, and not for the counts.", "The d shells of Ba and La are wide enough to take in part of the neighbours' states, so their weight in the filled states can be too high.", "The f shell of La is empty in the free atom, so its count is mixed in from other states, and its weight in the filled states depends much on the projection.", "r²SCAN puts the empty f levels of La too low, so their share of the lowest empty states can be too high.", "These states are calculated without spin–orbit coupling, which would split Ba 5p and In 5p.", "The remaining notes are on the crystal's structure and ground state.", "The gap in r²SCAN is typically 20 to 30% too narrow, by our tests."], "structure": {"cell": {"a": 10.523, "c": 12.231}, "sites": [["Ba", "18e", 0.3638, 0, 0.25], ["La", "6a", 0, 0, 0.25], ["In", "6b", 0, 0, 0], ["O", "36f", 0.0207, 0.1761, 0.3883]], "relaxed_in": "r²SCAN", "starting_structure": "a guess, made by putting other elements into another crystal's structure, and relaxing or resizing it with learned potentials"}, "values": {"filled_shells": {"Ba 5p": {"electrons_per_atom": 5.9, "centre_eV": -10.71, "lower_mark_eV": -11.0, "upper_mark_eV": -10.1}, "La 5d": {"electrons_per_atom": 1.3, "centre_eV": -1.88, "lower_mark_eV": -5.1, "upper_mark_eV": -0.8}, "La 4f": {"electrons_per_atom": 0.3, "centre_eV": -0.95, "lower_mark_eV": -2.7, "upper_mark_eV": -0.3}, "In 5s": {"electrons_per_atom": 0.6, "centre_eV": -4.27, "lower_mark_eV": -8.4, "upper_mark_eV": -4.1}, "In 5p": {"electrons_per_atom": 0.7, "centre_eV": -2.26, "lower_mark_eV": -5.2, "upper_mark_eV": -1.6}, "O 2p": {"electrons_per_atom": 5.1, "centre_eV": -1.13, "lower_mark_eV": -2.7, "upper_mark_eV": -0.3}}, "shares_within_0.3_eV_of_the_valence_band_top_percent": {"O 2p": 90, "Ba 5d": 2, "La 4f": 1, "the rest": 6}, "shares_within_0.3_eV_of_the_conduction_band_bottom_percent": {"Ba 5d": 50, "La 5d": 20, "O 2p": 10, "La 4f": 6, "In 5s": 1, "the rest": 13}, "shares_of_the_highest_filled_state_percent": {"O 2p": 91, "Ba 5d": 1, "La 4f": 1, "the rest": 6}, "shares_of_the_lowest_empty_state_percent": {"In 5s": 11, "Ba 5d": 9, "La 5d": 7, "La 4f": 4, "O 2p": 2, "the rest": 68}}, "ground_state": {"method": "r²SCAN", "program": "our DFT code", "energy_above_hull_meV_per_atom": 0, "magnetic_order": "none"}, "notes_on_the_results": {"notes": ["The highest energy at which Ba 5p holds most of the states is −10.36 eV, and the next band begins 5.90 eV above that."]}, "run_times": {"this_property": ["Our DFT code, r²SCAN single point with density of states, 2 runs (22 atoms, 4×4×4 k-mesh, 8×8×8 k-mesh for the density of states): 30 to 43 s each on 16 vCPUs (AMD EPYC).", "Of these, the runs added for the analysis of the shells (methods run: r²SCAN) used 11 vCPU-minutes.", "Of these, the runs added for the analysis of the band edges (methods run: r²SCAN) used 8.0 vCPU-minutes.", "A calculation may also rest on runs that weren't added for it."]}}